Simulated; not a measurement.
{"formula": "AgMgP2O7", "space_group": "C2", "property": "surface energy and band edges", "of": {"face": "(0 2 1)", "terminations": ["O, with O at 1.09 Å beneath it as cut", "O, with O at 1.02 Å beneath it as cut"]}, "method": {"name": "r²SCAN on a slab", "program": "dft"}, "notes": ["The cut isn't flat, but goes round some atoms.", "The slab's two sides differ, so its energy and stress are their means, and any pair of numbers is in the order of the terminations.", "The slab is bare and stoichiometric. A learned potential (PET-OMat) chose its cut.", "The remaining notes are on the crystal's structure and ground state.", "r²SCAN can choose the wrong magnetic order, or give one to a crystal that really has none."], "caution": "Some of these results are doubtful; see the notes after them.", "values": {"mean_surface_energy_J_per_m2": null, "ionisation_energy_eV": null, "electron_affinity_eV": null}, "structure": {"cell": {"a": 6.718, "b": 8.455, "c": 4.556, "beta": 104.14}, "sites": [["Ag", "2a", 0, 0, 0], ["Mg", "2a", 0, 0.6193, 0], ["P", "4c", 0.2033, 0.2958, 0.4123], ["O", "2b", 0, 0.2341, 0.5], ["O", "4c", 0.1323, 0.8003, 0.2883], ["O", "4c", 0.1698, 0.4532, 0.2589], ["O", "4c", 0.2457, 0.1609, 0.2095]], "relaxed_in": "r²SCAN", "starting_structure": "a guess, made by putting other elements into another crystal's structure, and relaxing or resizing it with learned potentials", "slab": {"atoms": 132, "thickness_A": 18.3, "surface_cell": {"a": 6.72, "b": 12.43, "gamma": 79.7}}}, "ground_state": {"method": "r²SCAN", "program": "dft", "energy_above_hull_meV_per_atom": 1, "magnetic_order": "antiferromagnetic"}, "notes_on_the_results": {"notes": ["As cut, the slab has an electric field inside, from a polar cut or from charge that passes between its sides, and it wasn't relaxed. Another termination of this face needn't have one. Such a field tilts a slab's levels, and makes its energy depend on its thickness. So its figures are unreliable, and none is given as a value.", "The cut breaks 7.3 Mg–O (2.00 to 2.18 Å) and 4.9 Ag–O (2.17 to 2.19 Å) bonds per nm², besides 2.4 Ag–O (2.78 Å) contacts, for the two new faces together.", "The remaining notes are on the crystal's structure and ground state.", "Without a U, the gap in r²SCAN of a compound with moments on an open d shell can be several times too narrow."], "on_the_method": {"known_error": "None applies, since it gives no value."}}, "run_times": {"this_property": ["The learned potential PET-OMat, first guess at the structure, which DFT may not use (22 atoms): 9 s on 4 vCPUs (AMD EPYC).", "The learned potential PET-OMat, screening and relaxations of candidate slabs, 5 runs: from 2.8 min (at most 96 atoms, 1 face) to 8.3 min (at most 96 atoms, 10 faces) on 16 vCPUs, summing to 24 min.", "r²SCAN single point, 17 runs (spin-polarised): from 21 s (22 atoms, 168 k-points) to 11 min (132 atoms, 45 k-points, cell with vacuum) on 16 vCPUs, summing to 47 min.", "r²SCAN relaxation in a fixed cell, 4 runs (spin-polarised, cell with vacuum): from 1.8 min (66 atoms, 10 k-points, 6 steps) to 19 min (132 atoms, 12 k-points, 12 steps) on 16 vCPUs, summing to 33 min.", "r²SCAN single point with band energies, 3 runs (spin-polarised): from 14 s (22 atoms, 108 k-points, bands at 1 k-point) to 7.8 min (132 atoms, 20 k-points, bands at 16 k-points, cell with vacuum) on 16 vCPUs (AMD EPYC), summing to 14 min.", "r²SCAN single point with band energies (22 atoms, 30 k-points, bands at 1 k-point, spin-polarised): 20 s on 4 vCPUs (Intel Xeon).", "HSE06 single point with band energies (22 atoms, 30 k-points, bands at 5 k-points, spin-polarised): 92 s on 16 vCPUs (Intel Xeon).", "HSE06 single point, 2 runs (6 k-points, spin-polarised, cell with vacuum): 5.4 min (66 atoms) and 7.2 min (88 atoms) on 16 vCPUs (AMD EPYC).", "Together these used 36 vCPU-hours.", "These runs were for 4 cuts of its faces together."]}}